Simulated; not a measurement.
{"series": "On LaF₃(0001), one La atom takes 1 of a neutral base", "what_changes": "the ligand", "about": "These values are gathered from the members' own records, and the series may have further members that aren't given here. A pair of members is compared in the methods that have both. The methods disagree on it if two put it in opposite orders, each by more than any stated margin, and it's otherwise too close to tell if one is within that margin. Signs are counted likewise. A percentage is null where the mean size is within the margin. Agreement between methods doesn't show that they're right.", "quantities": [{"quantity": "the energy to take up the last ligand, in eV", "methods_and_checks": ["A model of a step in thermal atomic layer etching. Materials and reagents are varied systematically, so this pair needn't be a known or workable etch. Each value is the energy of its equation's right side less the left, so a large positive one is a very unfavourable step. What isn't in square brackets is a gas. Each gas is the one written molecule, though some would condense or form dimers, as those of Al and Ga do strongly. Plane-wave PAW DFT, with no zero-point terms. Learned potentials proposed the structures, r²SCAN+rVV10 converged them, and any other method is a single point on those. RPBE has no dispersion term, so can put a state that dispersion binds, as it does a large adsorbed molecule, far too high. This sort of step hasn't been checked against measurements on surfaces. With two or more ligands on the atom, one search alone can miss a far lower form. "], "members": [{"member": "CH₃CN", "note": "[surface] + CH₃CN → [La with 1 CH₃CN].", "r²SCAN+rVV10": -0.67, "HSE06-D3(BJ)": -0.67, "rev-vdW-DF2": -0.57, "RPBE": -0.01, "ωB97M-V": -0.67}, {"member": "CO", "note": "[surface] + CO → [La with 1 CO].", "r²SCAN+rVV10": -0.37, "HSE06-D3(BJ)": -0.35, "rev-vdW-DF2": -0.31, "RPBE": -0.02, "ωB97M-V": -0.36}, {"member": "DME", "note": "[surface] + DME → [La with 1 DME]. DME is 1,2-dimethoxyethane.", "r²SCAN+rVV10": -1.22, "HSE06-D3(BJ)": -1.16, "rev-vdW-DF2": -1.02, "RPBE": 0.21, "ωB97M-V": -1.28}, {"member": "NH₃", "note": "[surface] + NH₃ → [La with 1 NH₃].", "r²SCAN+rVV10": -0.94, "HSE06-D3(BJ)": -0.91, "rev-vdW-DF2": -0.84, "RPBE": -0.44, "ωB97M-V": -0.93}, {"member": "NMe₃", "note": "[surface] + NMe₃ → [La with 1 NMe₃]. NMe₃ is trimethylamine.", "r²SCAN+rVV10": -0.99, "HSE06-D3(BJ)": -1.0, "rev-vdW-DF2": -0.85, "RPBE": -0.02, "ωB97M-V": -1.02}, {"member": "N₂H₄", "note": "[surface] + N₂H₄ → [La with 1 N₂H₄].", "r²SCAN+rVV10": -1.09, "HSE06-D3(BJ)": -1.07, "rev-vdW-DF2": -0.98, "RPBE": -0.46, "ωB97M-V": -1.07}, {"member": "PEt₃", "note": "[surface] + PEt₃ → [La with 1 PEt₃]. PEt₃ is triethylphosphine.", "r²SCAN+rVV10": -1.11, "HSE06-D3(BJ)": -1.27, "rev-vdW-DF2": -0.94, "RPBE": 0.1, "ωB97M-V": -1.12}, {"member": "PMe₃", "note": "[surface] + PMe₃ → [La with 1 PMe₃]. PMe₃ is trimethylphosphine.", "r²SCAN+rVV10": -0.93, "HSE06-D3(BJ)": -1.06, "rev-vdW-DF2": -0.81, "RPBE": -0.11, "ωB97M-V": -0.92}, {"member": "THF", "note": "[surface] + THF → [La with 1 THF]. THF is tetrahydrofuran.", "r²SCAN+rVV10": -0.95, "HSE06-D3(BJ)": -0.92, "rev-vdW-DF2": -0.81, "RPBE": -0.07, "ωB97M-V": -0.97}, {"member": "TMEDA", "note": "[surface] + TMEDA → [La with 1 TMEDA]. TMEDA is tetramethylethylenediamine.", "r²SCAN+rVV10": -1.36, "HSE06-D3(BJ)": -1.42, "rev-vdW-DF2": -1.15, "RPBE": 0.28, "ωB97M-V": -1.46}, {"member": "en", "note": "[surface] + en → [La with 1 en]. en is ethylenediamine.", "r²SCAN+rVV10": -1.64, "HSE06-D3(BJ)": -1.63, "rev-vdW-DF2": -1.47, "RPBE": -0.48, "ωB97M-V": -1.65}, {"member": "py", "note": "[surface] + pyridine → [La with 1 py]. py is pyridine.", "r²SCAN+rVV10": -0.94, "HSE06-D3(BJ)": -0.98, "rev-vdW-DF2": -0.84, "RPBE": -0.19, "ωB97M-V": -0.96}], "agreement": {"margin": 0.03, "all methods but RPBE": {"on_each_member's_sign": {"agree": 12, "disagree": 0}, "on_each_pair's_order": {"agree": 54, "disagree": 5, "too_close_to_tell": 7}}, "all methods": {"on_each_member's_sign": {"agree": 6, "disagree": 3, "too_close_to_tell": 3}, "on_each_pair's_order": {"agree": 23, "disagree": 36, "too_close_to_tell": 7}}, "HSE06-D3(BJ) against r²SCAN+rVV10": {"on_each_member's_sign": {"agree": 12, "disagree": 0}, "on_each_pair's_order": {"agree": 55, "disagree": 2, "too_close_to_tell": 9}, "mean_difference": -0.0192, "mean_absolute_difference_as_percent_of_the_mean_size": 4.7, "mean_absolute_difference_in_changes_between_members_as_percent_of_their_mean_size": 20.8}, "rev-vdW-DF2 against r²SCAN+rVV10": {"on_each_member's_sign": {"agree": 12, "disagree": 0}, "on_each_pair's_order": {"agree": 57, "disagree": 0, "too_close_to_tell": 9}, "mean_difference": 0.135, "mean_absolute_difference_as_percent_of_the_mean_size": 13.3, "mean_absolute_difference_in_changes_between_members_as_percent_of_their_mean_size": 14.9}, "ωB97M-V against r²SCAN+rVV10": {"on_each_member's_sign": {"agree": 12, "disagree": 0}, "on_each_pair's_order": {"agree": 59, "disagree": 0, "too_close_to_tell": 7}, "mean_difference": -0.0167, "mean_absolute_difference_as_percent_of_the_mean_size": 2.5, "mean_absolute_difference_in_changes_between_members_as_percent_of_their_mean_size": 10.4}, "RPBE against r²SCAN+rVV10": {"on_each_member's_sign": {"agree": 6, "disagree": 3, "too_close_to_tell": 3}, "on_each_pair's_order": {"agree": 24, "disagree": 30, "too_close_to_tell": 12}, "mean_difference": 0.917, "mean_absolute_difference_as_percent_of_the_mean_size": 90.1, "mean_absolute_difference_in_changes_between_members_as_percent_of_their_mean_size": 126.7}}}, {"quantity": "the energy for the atom to leave with its ligands, in eV", "methods_and_checks": ["A model of a step in thermal atomic layer etching. Materials and reagents are varied systematically, so this pair needn't be a known or workable etch. Each value is the energy of its equation's right side less the left, so a large positive one is a very unfavourable step. What isn't in square brackets is a gas. Each gas is the one written molecule, though some would condense or form dimers, as those of Al and Ga do strongly. Plane-wave PAW DFT, with no zero-point terms. Learned potentials proposed the structures, r²SCAN+rVV10 converged them, and any other method is a single point on those. RPBE has no dispersion term, so can put a state that dispersion binds, as it does a large adsorbed molecule, far too high. This sort of step hasn't been checked against measurements on surfaces. With two or more ligands on the atom, one search alone can miss a far lower form. "], "members": [{"member": "CH₃CN", "note": "[La with 1 CH₃CN] → [vacancy] + LaF₃(CH₃CN).", "r²SCAN+rVV10": 6.09, "HSE06-D3(BJ)": 5.63, "rev-vdW-DF2": 5.03, "RPBE": 2.33, "ωB97M-V": 6.25}, {"member": "CO", "note": "[La with 1 CO] → [vacancy] + LaF₃(CO).", "r²SCAN+rVV10": 6.36, "HSE06-D3(BJ)": 5.9, "rev-vdW-DF2": 5.32, "RPBE": 2.83, "ωB97M-V": 6.54}, {"member": "DME", "note": "[La with 1 DME] → [vacancy] + LaF₃(DME).", "r²SCAN+rVV10": 6.02, "HSE06-D3(BJ)": 5.61, "rev-vdW-DF2": 4.96, "RPBE": 1.96, "ωB97M-V": 6.22}, {"member": "NH₃", "note": "[La with 1 NH₃] → [vacancy] + LaF₃(NH₃).", "r²SCAN+rVV10": 6.29, "HSE06-D3(BJ)": 5.83, "rev-vdW-DF2": 5.26, "RPBE": 2.76, "ωB97M-V": 6.46}, {"member": "NMe₃", "note": "[La with 1 NMe₃] → [vacancy] + LaF₃(NMe₃).", "r²SCAN+rVV10": 6.13, "HSE06-D3(BJ)": 5.78, "rev-vdW-DF2": 5.11, "RPBE": 2.41, "ωB97M-V": 6.37}, {"member": "N₂H₄", "note": "[La with 1 N₂H₄] → [vacancy] + LaF₃(N₂H₄).", "r²SCAN+rVV10": 6.3, "HSE06-D3(BJ)": 5.89, "rev-vdW-DF2": 5.3, "RPBE": 2.76, "ωB97M-V": 6.47}, {"member": "PEt₃", "note": "[La with 1 PEt₃] → [vacancy] + LaF₃(PEt₃).", "r²SCAN+rVV10": 6.44, "HSE06-D3(BJ)": 6.08, "rev-vdW-DF2": 5.35, "RPBE": 2.24, "ωB97M-V": 6.65}, {"member": "PMe₃", "note": "[La with 1 PMe₃] → [vacancy] + LaF₃(PMe₃).", "r²SCAN+rVV10": 6.35, "HSE06-D3(BJ)": 5.99, "rev-vdW-DF2": 5.31, "RPBE": 2.53, "ωB97M-V": 6.55}, {"member": "THF", "note": "[La with 1 THF] → [vacancy] + LaF₃(THF).", "r²SCAN+rVV10": 6.23, "HSE06-D3(BJ)": 5.77, "rev-vdW-DF2": 5.16, "RPBE": 2.43, "ωB97M-V": 6.4}, {"member": "TMEDA", "note": "[La with 1 TMEDA] → [vacancy] + LaF₃(TMEDA).", "r²SCAN+rVV10": 5.85, "HSE06-D3(BJ)": 5.52, "rev-vdW-DF2": 4.8, "RPBE": 1.7, "ωB97M-V": 6.1}, {"member": "en", "note": "[La with 1 en] → [vacancy] + LaF₃(en).", "r²SCAN+rVV10": 6.36, "HSE06-D3(BJ)": 5.93, "rev-vdW-DF2": 5.31, "RPBE": 2.4, "ωB97M-V": 6.52}, {"member": "py", "note": "[La with 1 py] → [vacancy] + LaF₃(py).", "r²SCAN+rVV10": 6.19, "HSE06-D3(BJ)": 5.76, "rev-vdW-DF2": 5.13, "RPBE": 2.42, "ωB97M-V": 6.36}], "agreement": {"margin": 0.03, "all methods but RPBE": {"on_each_member's_sign": {"agree": 12, "disagree": 0}, "on_each_pair's_order": {"agree": 54, "disagree": 0, "too_close_to_tell": 12}}, "all methods": {"on_each_member's_sign": {"agree": 12, "disagree": 0}, "on_each_pair's_order": {"agree": 41, "disagree": 14, "too_close_to_tell": 11}}, "HSE06-D3(BJ) against r²SCAN+rVV10": {"on_each_member's_sign": {"agree": 12, "disagree": 0}, "on_each_pair's_order": {"agree": 57, "disagree": 0, "too_close_to_tell": 9}, "mean_difference": -0.41, "mean_absolute_difference_as_percent_of_the_mean_size": 6.6, "mean_absolute_difference_in_changes_between_members_as_percent_of_their_mean_size": 28.6}, "rev-vdW-DF2 against r²SCAN+rVV10": {"on_each_member's_sign": {"agree": 12, "disagree": 0}, "on_each_pair's_order": {"agree": 56, "disagree": 0, "too_close_to_tell": 10}, "mean_difference": -1.05, "mean_absolute_difference_as_percent_of_the_mean_size": 16.8, "mean_absolute_difference_in_changes_between_members_as_percent_of_their_mean_size": 14.0}, "ωB97M-V against r²SCAN+rVV10": {"on_each_member's_sign": {"agree": 12, "disagree": 0}, "on_each_pair's_order": {"agree": 59, "disagree": 0, "too_close_to_tell": 7}, "mean_difference": 0.19, "mean_absolute_difference_as_percent_of_the_mean_size": 3.1, "mean_absolute_difference_in_changes_between_members_as_percent_of_their_mean_size": 17.3}, "RPBE against r²SCAN+rVV10": {"on_each_member's_sign": {"agree": 12, "disagree": 0}, "on_each_pair's_order": {"agree": 43, "disagree": 13, "too_close_to_tell": 10}, "mean_difference": -3.82, "mean_absolute_difference_as_percent_of_the_mean_size": 61.4, "mean_absolute_difference_in_changes_between_members_as_percent_of_their_mean_size": 139.2}}}, {"quantity": "the energy of the whole removal from this site, in eV", "methods_and_checks": ["A model of a step in thermal atomic layer etching. Materials and reagents are varied systematically, so this pair needn't be a known or workable etch. Each value is the energy of its equation's right side less the left, so a large positive one is a very unfavourable step. What isn't in square brackets is a gas. Each gas is the one written molecule, though some would condense or form dimers, as those of Al and Ga do strongly. Plane-wave PAW DFT, with no zero-point terms. Learned potentials proposed the structures, r²SCAN+rVV10 converged them, and any other method is a single point on those. RPBE has no dispersion term, so can put a state that dispersion binds, as it does a large adsorbed molecule, far too high. This sort of step hasn't been checked against measurements on surfaces. With two or more ligands on the atom, one search alone can miss a far lower form. "], "members": [{"member": "CH₃CN", "note": "[surface] + CH₃CN → [vacancy] + LaF₃(CH₃CN).", "r²SCAN+rVV10": 5.41, "HSE06-D3(BJ)": 4.96, "rev-vdW-DF2": 4.46, "RPBE": 2.31, "ωB97M-V": 5.58}, {"member": "CO", "note": "[surface] + CO → [vacancy] + LaF₃(CO).", "r²SCAN+rVV10": 5.99, "HSE06-D3(BJ)": 5.54, "rev-vdW-DF2": 5.01, "RPBE": 2.8, "ωB97M-V": 6.18}, {"member": "DME", "note": "[surface] + DME → [vacancy] + LaF₃(DME).", "r²SCAN+rVV10": 4.8, "HSE06-D3(BJ)": 4.45, "rev-vdW-DF2": 3.94, "RPBE": 2.17, "ωB97M-V": 4.93}, {"member": "NH₃", "note": "[surface] + NH₃ → [vacancy] + LaF₃(NH₃).", "r²SCAN+rVV10": 5.35, "HSE06-D3(BJ)": 4.92, "rev-vdW-DF2": 4.42, "RPBE": 2.32, "ωB97M-V": 5.53}, {"member": "NMe₃", "note": "[surface] + NMe₃ → [vacancy] + LaF₃(NMe₃).", "r²SCAN+rVV10": 5.15, "HSE06-D3(BJ)": 4.78, "rev-vdW-DF2": 4.25, "RPBE": 2.39, "ωB97M-V": 5.35}, {"member": "N₂H₄", "note": "[surface] + N₂H₄ → [vacancy] + LaF₃(N₂H₄).", "r²SCAN+rVV10": 5.21, "HSE06-D3(BJ)": 4.82, "rev-vdW-DF2": 4.31, "RPBE": 2.3, "ωB97M-V": 5.4}, {"member": "PEt₃", "note": "[surface] + PEt₃ → [vacancy] + LaF₃(PEt₃).", "r²SCAN+rVV10": 5.33, "HSE06-D3(BJ)": 4.81, "rev-vdW-DF2": 4.41, "RPBE": 2.34, "ωB97M-V": 5.53}, {"member": "PMe₃", "note": "[surface] + PMe₃ → [vacancy] + LaF₃(PMe₃).", "r²SCAN+rVV10": 5.42, "HSE06-D3(BJ)": 4.94, "rev-vdW-DF2": 4.5, "RPBE": 2.42, "ωB97M-V": 5.63}, {"member": "THF", "note": "[surface] + THF → [vacancy] + LaF₃(THF).", "r²SCAN+rVV10": 5.28, "HSE06-D3(BJ)": 4.85, "rev-vdW-DF2": 4.35, "RPBE": 2.36, "ωB97M-V": 5.43}, {"member": "TMEDA", "note": "[surface] + TMEDA → [vacancy] + LaF₃(TMEDA).", "r²SCAN+rVV10": 4.48, "HSE06-D3(BJ)": 4.11, "rev-vdW-DF2": 3.65, "RPBE": 1.98, "ωB97M-V": 4.64}, {"member": "en", "note": "[surface] + en → [vacancy] + LaF₃(en).", "r²SCAN+rVV10": 4.72, "HSE06-D3(BJ)": 4.29, "rev-vdW-DF2": 3.84, "RPBE": 1.93, "ωB97M-V": 4.87}, {"member": "py", "note": "[surface] + pyridine → [vacancy] + LaF₃(py).", "r²SCAN+rVV10": 5.24, "HSE06-D3(BJ)": 4.78, "rev-vdW-DF2": 4.29, "RPBE": 2.24, "ωB97M-V": 5.4}], "agreement": {"margin": 0.03, "all methods but RPBE": {"on_each_member's_sign": {"agree": 12, "disagree": 0}, "on_each_pair's_order": {"agree": 55, "disagree": 1, "too_close_to_tell": 10}}, "all methods": {"on_each_member's_sign": {"agree": 12, "disagree": 0}, "on_each_pair's_order": {"agree": 43, "disagree": 9, "too_close_to_tell": 14}}, "HSE06-D3(BJ) against r²SCAN+rVV10": {"on_each_member's_sign": {"agree": 12, "disagree": 0}, "on_each_pair's_order": {"agree": 56, "disagree": 1, "too_close_to_tell": 9}, "mean_difference": -0.427, "mean_absolute_difference_as_percent_of_the_mean_size": 8.2, "mean_absolute_difference_in_changes_between_members_as_percent_of_their_mean_size": 13.5}, "rev-vdW-DF2 against r²SCAN+rVV10": {"on_each_member's_sign": {"agree": 12, "disagree": 0}, "on_each_pair's_order": {"agree": 63, "disagree": 0, "too_close_to_tell": 3}, "mean_difference": -0.913, "mean_absolute_difference_as_percent_of_the_mean_size": 17.6, "mean_absolute_difference_in_changes_between_members_as_percent_of_their_mean_size": 11.2}, "ωB97M-V against r²SCAN+rVV10": {"on_each_member's_sign": {"agree": 12, "disagree": 0}, "on_each_pair's_order": {"agree": 61, "disagree": 0, "too_close_to_tell": 5}, "mean_difference": 0.174, "mean_absolute_difference_as_percent_of_the_mean_size": 3.4, "mean_absolute_difference_in_changes_between_members_as_percent_of_their_mean_size": 6.8}, "RPBE against r²SCAN+rVV10": {"on_each_member's_sign": {"agree": 12, "disagree": 0}, "on_each_pair's_order": {"agree": 48, "disagree": 8, "too_close_to_tell": 10}, "mean_difference": -2.9, "mean_absolute_difference_as_percent_of_the_mean_size": 55.8, "mean_absolute_difference_in_changes_between_members_as_percent_of_their_mean_size": 52.8}}}, {"quantity": "the energy of the whole removal from the bulk crystal, in eV", "methods_and_checks": ["A model of a step in thermal atomic layer etching. Materials and reagents are varied systematically, so this pair needn't be a known or workable etch. Each value is the energy of its equation's right side less the left, so a large positive one is a very unfavourable step. What isn't in square brackets is a gas. Each gas is the one written molecule, though some would condense or form dimers, as those of Al and Ga do strongly. Plane-wave PAW DFT, with no zero-point terms. Learned potentials proposed the structures, r²SCAN+rVV10 converged them, and any other method is a single point on those. RPBE has no dispersion term, so can put a state that dispersion binds, as it does a large adsorbed molecule, far too high. This sort of step hasn't been checked against measurements on surfaces. With two or more ligands on the atom, one search alone can miss a far lower form. "], "members": [{"member": "CH₃CN", "note": "[La's share of the crystal] + CH₃CN → LaF₃(CH₃CN).", "r²SCAN+rVV10": 3.68, "HSE06-D3(BJ)": 3.49, "rev-vdW-DF2": 3.07, "RPBE": 1.65, "ωB97M-V": 3.81}, {"member": "CO", "note": "[La's share of the crystal] + CO → LaF₃(CO).", "r²SCAN+rVV10": 4.25, "HSE06-D3(BJ)": 4.07, "rev-vdW-DF2": 3.61, "RPBE": 2.14, "ωB97M-V": 4.41}, {"member": "DME", "note": "[La's share of the crystal] + DME → LaF₃(DME).", "r²SCAN+rVV10": 3.06, "HSE06-D3(BJ)": 2.98, "rev-vdW-DF2": 2.55, "RPBE": 1.51, "ωB97M-V": 3.16}, {"member": "NH₃", "note": "[La's share of the crystal] + NH₃ → LaF₃(NH₃).", "r²SCAN+rVV10": 3.62, "HSE06-D3(BJ)": 3.46, "rev-vdW-DF2": 3.02, "RPBE": 1.65, "ωB97M-V": 3.76}, {"member": "NMe₃", "note": "[La's share of the crystal] + NMe₃ → LaF₃(NMe₃).", "r²SCAN+rVV10": 3.41, "HSE06-D3(BJ)": 3.31, "rev-vdW-DF2": 2.86, "RPBE": 1.73, "ωB97M-V": 3.58}, {"member": "N₂H₄", "note": "[La's share of the crystal] + N₂H₄ → LaF₃(N₂H₄).", "r²SCAN+rVV10": 3.48, "HSE06-D3(BJ)": 3.35, "rev-vdW-DF2": 2.92, "RPBE": 1.64, "ωB97M-V": 3.63}, {"member": "PEt₃", "note": "[La's share of the crystal] + PEt₃ → LaF₃(PEt₃).", "r²SCAN+rVV10": 3.6, "HSE06-D3(BJ)": 3.34, "rev-vdW-DF2": 3.02, "RPBE": 1.68, "ωB97M-V": 3.77}, {"member": "PMe₃", "note": "[La's share of the crystal] + PMe₃ → LaF₃(PMe₃).", "r²SCAN+rVV10": 3.68, "HSE06-D3(BJ)": 3.47, "rev-vdW-DF2": 3.11, "RPBE": 1.76, "ωB97M-V": 3.86}, {"member": "THF", "note": "[La's share of the crystal] + THF → LaF₃(THF).", "r²SCAN+rVV10": 3.55, "HSE06-D3(BJ)": 3.38, "rev-vdW-DF2": 2.96, "RPBE": 1.69, "ωB97M-V": 3.66}, {"member": "TMEDA", "note": "[La's share of the crystal] + TMEDA → LaF₃(TMEDA).", "r²SCAN+rVV10": 2.75, "HSE06-D3(BJ)": 2.64, "rev-vdW-DF2": 2.26, "RPBE": 1.32, "ωB97M-V": 2.87}, {"member": "en", "note": "[La's share of the crystal] + en → LaF₃(en).", "r²SCAN+rVV10": 2.99, "HSE06-D3(BJ)": 2.83, "rev-vdW-DF2": 2.45, "RPBE": 1.26, "ωB97M-V": 3.1}, {"member": "py", "note": "[La's share of the crystal] + pyridine → LaF₃(py).", "r²SCAN+rVV10": 3.51, "HSE06-D3(BJ)": 3.31, "rev-vdW-DF2": 2.9, "RPBE": 1.57, "ωB97M-V": 3.63}], "agreement": {"margin": 0.03, "all methods but RPBE": {"on_each_member's_sign": {"agree": 12, "disagree": 0}, "on_each_pair's_order": {"agree": 54, "disagree": 1, "too_close_to_tell": 11}}, "all methods": {"on_each_member's_sign": {"agree": 12, "disagree": 0}, "on_each_pair's_order": {"agree": 43, "disagree": 10, "too_close_to_tell": 13}}, "HSE06-D3(BJ) against r²SCAN+rVV10": {"on_each_member's_sign": {"agree": 12, "disagree": 0}, "on_each_pair's_order": {"agree": 55, "disagree": 1, "too_close_to_tell": 10}, "mean_difference": -0.162, "mean_absolute_difference_as_percent_of_the_mean_size": 4.7, "mean_absolute_difference_in_changes_between_members_as_percent_of_their_mean_size": 13.9}, "rev-vdW-DF2 against r²SCAN+rVV10": {"on_each_member's_sign": {"agree": 12, "disagree": 0}, "on_each_pair's_order": {"agree": 63, "disagree": 0, "too_close_to_tell": 3}, "mean_difference": -0.571, "mean_absolute_difference_as_percent_of_the_mean_size": 16.5, "mean_absolute_difference_in_changes_between_members_as_percent_of_their_mean_size": 11.9}, "ωB97M-V against r²SCAN+rVV10": {"on_each_member's_sign": {"agree": 12, "disagree": 0}, "on_each_pair's_order": {"agree": 61, "disagree": 0, "too_close_to_tell": 5}, "mean_difference": 0.138, "mean_absolute_difference_as_percent_of_the_mean_size": 4.0, "mean_absolute_difference_in_changes_between_members_as_percent_of_their_mean_size": 7.5}, "RPBE against r²SCAN+rVV10": {"on_each_member's_sign": {"agree": 12, "disagree": 0}, "on_each_pair's_order": {"agree": 48, "disagree": 9, "too_close_to_tell": 9}, "mean_difference": -1.83, "mean_absolute_difference_as_percent_of_the_mean_size": 52.9, "mean_absolute_difference_in_changes_between_members_as_percent_of_their_mean_size": 53.3}}}]}